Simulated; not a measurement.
{"formula": "CsYBeF6", "space_group": "P2_1/m", "property": "effective masses", "method": {"name": "r²SCAN without spin–orbit coupling or phonons, as the bare bands' conductivity masses, averaged over each edge's carriers at 300 K", "program": "The DFT code and BoltzTraP2 26.3.1", "known_error": "We have no test on bands as narrow as its holes', whose masses depend strongly on the functional, and whose real carriers often hop as small polarons, while in our tests the electrons' masses of 12 semiconductors were 8% off HSE06's."}, "notes": ["A carrier's mass is the harmonic mean over directions.", "The distance to the next band is the least at one k-point, among the states within 0.1 eV of the edge.", "A density-of-states mass gives the effective density of states at 300 K, and can lie under the conductivity mass where a band isn't parabolic.", "Coordinates of k are in the reciprocal axes of the conventional cell.", "The remaining notes are on the crystal's structure and ground state.", "The gap of a halide in r²SCAN is typically 25 to 35% too narrow, by our tests."], "caution": "Some of these results are doubtful; see the notes after them.", "structure": {"cell": {"a": 6.595, "b": 5.892, "c": 7.535, "beta": 115.39}, "sites": [["Cs", "2e", 0.1084, 0.25, 0.2282], ["Y", "2e", 0.407, 0.25, 0.8237], ["Be", "2e", 0.7654, 0.25, 0.5298], ["F", "2e", 0.0164, 0.25, 0.6814], ["F", "2e", 0.624, 0.25, 0.6494], ["F", "4f", 0.2864, 0.5381, 0.604], ["F", "4f", 0.3163, 0.5003, 0.0073]], "relaxed_in": "r²SCAN", "starting_structure": "a guess, made by putting other elements into another crystal's structure, and relaxing or resizing it with learned potentials"}, "values": {"electron_mass_mₑ": 1.1, "electron_masses_by_direction_mₑ": {"along b": 1.0, "at 6° from [101]": 1.0, "at 14° from [10−1]": 1.2}, "electron_density_of_states_mass_mₑ": 0.93, "effective_density_of_conduction_states_at_300_K_per_cm3": 2.3e+19, "conduction_bottom_at": "Γ", "distance_to_the_next_conduction_band_eV": 0.25, "hole_mass_mₑ": 15, "hole_masses_by_direction_mₑ": {"at 2° from a": 7.6, "along b": 24, "at 2° from the normal to the ab plane": 38}, "hole_density_of_states_mass_mₑ": 17, "effective_density_of_valence_states_at_300_K_per_cm3": 1.8e+21, "valence_top_at": "zone-boundary point k = (0, 0, 0.5)", "distance_to_the_next_valence_band_eV": 0.0}, "ground_state": {"method": "r²SCAN", "program": "dft", "energy_above_hull_meV_per_atom": 0, "magnetic_order": "none"}, "notes_on_the_results": {"notes": ["HSE06 puts the valence top near k = (0.44, 0.21, 0.09), so the holes' masses may differ from these."]}, "run_times": {"this_property": ["r²SCAN single point with band energies, 5 runs (18 atoms, 36 k-points): from 6 s (bands at 53 k-points) to 19 s (bands at 320 k-points) on 16 vCPUs, summing to 58 s.", "r²SCAN single point with band energies (18 atoms, 36 k-points, bands at 1 k-point): 8 s on 4 vCPUs (AMD EPYC).", "BoltzTraP2, band interpolation and Boltzmann transport (18 atoms, 10 bands, 378 irreducible k-points): 6 s on 4 vCPUs (Intel Xeon).", "Together these used 16 vCPU-minutes."]}}